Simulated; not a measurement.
{"reaction": "CoCp(CO) + SiH4 → CoH(SiH3)Cp(CO)", "what": "Oxidative addition in the gas: the metal inserts into the Si–H bond of SiH4.", "abbreviations": {"Cp": "cyclopentadienyl, C5H5"}, "about": "One reaction of two uncharged molecules in the gas. The first is a precursor for atomic layer or chemical vapour deposition, a fragment of one or the product of its earlier exchanges, and the other a co-reactant, etchant, by-product or radical that it may meet. Such reactions run where doses overlap, and are only analogues of those on a surface. The reaction was listed by rule, so the same pair may react faster in another way, and its molecules may never have been made. Each is taken as a monomer, though some, such as BH3 and many of Al's, dimerise. Formulas show which atoms are joined, and no multiple bonds.", "method": {"program": "PySCF 2.15.1, in Gaussian basis sets with density fitting. Elements beyond Kr have scalar-relativistic core potentials, and lighter ones no relativity.", "search": "The learned potential OrbMol-v2 searched each molecule's shapes, conformers and spins. It sought the path from random guesses with the bonds half made, and by drawing the free molecules together, and followed each saddle down on both sides. Isomers of one complex are taken to interconvert freely.", "structures": "The lowest few forms of each molecule and the lowest path's saddles were relaxed in ωB97X-D3(BJ), in def2-TZVP with def2-SVP on C and H. So were that path's intermediates, and the reactants' complex and the deepest one where the potential binds them by over 34 kJ/mol, in one whole spin. That functional also gave the harmonic vibrations (by finite differences), the dipoles, the Mayer bond orders and the Hirshfeld charges, whose free atoms are spherical, spin-restricted Hartree–Fock ones.", "energies": "Single points on those structures in def2-TZVPD, with no counterpoise correction. ωB97M-V is the main method, and each molecule has the spin that is lowest in it. Open shells are unrestricted, and so is a singlet saddle, pair's complex or molecule with a partly filled d shell, where ωB97X-D3(BJ) finds that lower. Those states were tested for stability only in that functional, from which the others start. The d⁰ molecules of Cr, Ru and Os were tested too, unless a doubt says otherwise, but are taken as open shells only where all four functionals prefer that by 8 kJ/mol or more, since exact exchange favours it. Other singlet molecules are restricted and untested. r²SCAN has no exact exchange, and usually puts barriers too low. Spin–orbit coupling is left out, but for the levels of free O, OH and halogen atoms, which are from separate first-order PBE0 runs in our DFT code.", "CCSD(T)": "On restricted Hartree–Fock orbitals with a frozen core, in def2-TZVPP, plus MP2's change on going to def2-QZVPP. It isn't extrapolated to a complete basis. Transition metals' outer s and p shells, and the d shells of Ga to Br and In to I, are correlated in these valence bases with no counterpoise correction, which overbinds their saddles and complexes (by up to 26 kJ/mol, or 39%, in a few tests in MP2).", "thermal_terms": "Ideal gases at 1 bar, of rigid rotors with unscaled harmonic vibrations, each in one conformer. The entropy of modes under about 100 cm⁻¹ is damped by Grimme's formula. All the methods share these terms.", "rates": "Transition-state theory from the free reactants over each saddle, with Eckart's tunnelling. That is in series with their meeting, as hard spheres 5 Å across, and with the products' parting, by detailed balance with such a meeting (or for a single product, with its falling apart at kT/h). They're forward rates, in the limit of high pressure, with any complex in a steady state. An error of 10 kJ/mol changes one eightfold at 300 °C. The shared entropies' error can be tenfold too, and isn't in the spread."}, "known_errors": ["Against measurements on small molecules, ωB97M-V missed three of our five marks. Its reaction enthalpies are off by 7 kJ/mol on average (8%) in 27 cases with no transition metal, which passed, and by 20 (24%) in 14 with one, which missed. Its 16 rates of abstraction are off threefold on average, which passed. Its 12 other rates are off twentyfold, and their changes between like cases by 106%, which missed. The worst are its only two of transition metals: Ti(NMe2)4 with NH3 is ten million times too slow, for no known reason, and Fe(CO)4 with H2, which changes spin, 20,000 times too fast. Its 20 activation energies are off by 7 kJ/mol (42%), which missed. In that order CCSD(T), which lacks that Ti case, is off by 6%, 16%, elevenfold, eightfold and 21%. Four more cases have no calculated rate. Nearly all the rates are of silanes and germanes, and none is of Mo, W, Ru, Rh or Ir, nor of an exchange between centres, a silylation, an addition to an oxo or a transfer of O.", "In 47 random cases with a rate, most of them small, a separate search from other random starts gave one over ten times higher in 1 (2%), by 300,000 times, and over ten times lower in 2.", "DFT refines only the potential's lowest saddle for a stage, unless that fails. "], "molecules": {"CoCp(CO)": {"spin": "triplet", "charges_e": ["Co +0.15"], "dipole_D": 1.0, "symmetry_number": 1}, "SiH4": {"spin": "singlet", "reacting_bonds": ["Si–H 1.48 Å, order 0.96"], "charges_e": ["Si +0.29"], "dipole_D": 0.0, "symmetry_number": 12}, "CoH(SiH3)Cp(CO)": {"spin": "singlet", "reacting_bonds": ["Co–Si 2.21 Å, order 0.76", "Co–H 1.46 Å, order 0.69"], "charges_e": ["Co -0.03"], "dipole_D": 2.87, "symmetry_number": 1}}, "the_parted_bond_in_the_product": "Si–H 2.09 Å, order 0.18", "reaction_enthalpy_at_298_K_kJ_mol": {"ωB97M-V": -61.6, "PW6B95-D3(BJ)": -54.3, "PBE0-D3(BJ)": -66.1, "r²SCAN-D4": -118.0, "CCSD(T)": -127.0, "range": "72.7 kJ/mol, 85% of their mean size", "signs": "agree"}, "of_which_zero_point_kJ_mol": 12.6, "reaction_entropy_at_298_K_J_mol_K": -161.2, "ωB97M-V_reaction_free_energy_at_1_bar_kJ_mol": {"100 °C": -1.3, "200 °C": 14.8, "300 °C": 30.7, "400 °C": 46.5}, "paths": [{"whole_spin": "singlet", "tries": 72, "path": "The lowest found. A lower one may exist.", "stages": [{"no_barrier": "On the potential the free reactants can fall together into the product with no barrier. ωB97X-D3(BJ) single points at 26 places on that approach, from +70 to -85 kJ/mol over those molecules in their lowest spins, show none over 4 kJ/mol, though one between two of them wouldn't show, and that functional and basis tend to bind more than ωB97M-V does."}]}, {"whole_spin": "triplet", "tries": 240, "path": "None was found, which doesn't show that the reaction is slow."}], "rates": {"whole_spin": "singlet", "no_saddle": "The methods enter only by the reaction's free energy, so their agreement says nothing of the rate's error.", "°C": [100, 200, 300, 400], "log10_rate_constant_cm3_per_molecule_and_s": {"ωB97M-V": [-9.4, -9.3, -9.4, -9.7], "PW6B95-D3(BJ)": [-9.4, -9.4, -9.7, -10.1], "PBE0-D3(BJ)": [-9.4, -9.3, -9.3, -9.5], "r²SCAN-D4": [-9.4, -9.3, -9.3, -9.2], "CCSD(T)": [-9.4, -9.3, -9.3, -9.2], "range": [0.0, 0.1, 0.4, 0.9]}, "ωB97M-V_log10_chance_per_collision": [0.0, 0.0, -0.1, -0.4], "ωB97M-V_limited_at_300_°C_by": "the reactants' meeting, so this is only a ceiling, and the need to line up can make the real rate far lower"}, "doubts": ["A single product has to lose its energy in collisions, so at a reactor's low pressure the rate can be far lower, or the product may fall apart in another way.", "Some of these results are doubtful; see the notes after them."], "notes_on_the_results": {"doubts": ["CCSD(T) is unsure for CoH(SiH3)Cp(CO), whose T1 diagnostic is 0.045.", "The rate is the singlet path's, which the reactants in their lowest spins can reach only by a change of spin. That crossing wasn't calculated, and can make it far slower."]}, "run_times": ["search over shapes, conformers and spins, with the learned potential OrbMol-v2, 3 runs (5 to 18 atoms): 13 to 118 s each on 4 vCPUs (AMD EPYC, Intel Xeon).", "ωB97X-D3(BJ) relaxations and vibrations, and single points in four functionals, in PySCF, 2 runs (13 to 18 atoms): 1,400 to 2,054 s each on 8 vCPUs (AMD EPYC).", "ωB97X-D3(BJ) relaxations and vibrations, and single points in four functionals, in PySCF (5 atoms): 24 s on 4 vCPUs (AMD EPYC).", "search for a reaction's path, with the learned potential OrbMol-v2, 3 runs (18 atoms): 453 to 1,024 s each on 16 vCPUs (AMD EPYC, Intel Xeon).", "ωB97X-D3(BJ) single points along a path, in PySCF (18 atoms): 2,157 s on 8 vCPUs (Intel Xeon).", "CCSD(T) in a triple-zeta basis, and MP2 in that and a quadruple-zeta one, in PySCF, 2 runs (13 to 18 atoms): 7,793 to 19,295 s each on 32 vCPUs (AMD EPYC, Intel Xeon).", "CCSD(T) in a triple-zeta basis, and MP2 in that and a quadruple-zeta one, in PySCF (5 atoms): 38 s on 4 vCPUs (AMD EPYC)."]}